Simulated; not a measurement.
{"material": "P2₁/c Ag₂SiS₃(001) on Fm-3m MgO(100)", "family": "junctions of semiconductors and insulators", "design": {"substrate": "MgO", "film": "Ag2SiS3", "fit": 1}, "method": "One abrupt interface between two stoichiometric slabs in vacuum, at 0 K, with the film strained to the substrate. Each crystal was relaxed beforehand in r²SCAN+rVV10 in VASP. The learned potential PET-MAD ranked its faces and endings, and with D3 chose the arrangement, and but for a ferromagnet set the film's thinning and inner displacements and each slab's far face, which DFT holds as they are. r²SCAN+rVV10 in our DFT code (PAW, 480 eV, dipole correction) relaxed up to 6 Å on each side of the interface, and the same atoms of each slab alone, for up to three pairs of endings. The values are those of the pair with the highest work of separation less what its two cuts cost in the potential. Band edges are those of the unstrained bulk crystals in HSE06, plus any spin–orbit shift from r²SCAN in VASP, lined up by the atoms' potentials in each slab's middle, and followed to the interface along any field there.", "check_against_measurements": {"summary": "The valence offsets were compared with published measurements on 103 pairs, whatever face was measured, and the conduction offsets on 40, many of them derived from measured gaps. They were 0.91 and 0.93 eV off (root mean square). Half of the valence offsets were within 0.38 eV, but 19 missed by over 1 eV, and the worst by 3.9 eV. Sorted afterwards, those with a face that is said to be made neutral by a partly filled plane, or with a warning of a field, did no better than predicting no change, and those with a gap of over 6 eV were about 1.2 eV off. The work and the dipole are unchecked. About a fifth of the library was added after this comparison: most of its magnets, ordered alloys and semimetals, every crystal of over 24 atoms, and those with Pr, Nd or a noble gas.", "properties": {"valence offset": {"bar": "missed, with a mean error in a change of 0.92 eV, against a bar of 0.35 and 1.76 for predicting no change", "least_change_taken_as_resolved": "0.95 eV"}, "conduction offset": {"bar": "missed, with a mean error in a change of 0.70 eV, against a bar of 0.35 and 1.42 for predicting no change", "least_change_taken_as_resolved": "0.95 eV"}}}, "known_limit": "An outer plane is only partly filled on Ag₂SiS₃(001) (which keeps Ag of a plane of Ag₂). Such a face's bare levels may be far from a real surface's, and so may the line-up where the crystals hardly bond. The comparison with measurements didn't count these among its partly filled polar planes. Where a line on other endings gives only their values, their warnings weren't printed. Such an ending may have a field, charge in its bands, next to no gap or rearranged atoms, as about half of those in a test of junctions did. Our DFT code often warns that a k-mesh, which is shifted off Γ, lacks the crystal's symmetry. For 107 bulk crystals with that warning, the HSE06 gaps were within 0.1 eV of VASP's. Its effect on the slabs is untested.", "warnings": ["Nothing tests whether the two crystals would react, or whether this interface could be grown. Other faces, endings or oxygen contents can give very different values."], "substrate": {"formula": "MgO", "space_group": "Fm-3m", "lattice_lengths_A": [4.185, 4.185, 4.185], "face": "(100)", "cells_in_the_ending": 1, "outer_planes_before_relaxing": "MgO, MgO at 2.1 Å", "hse06_gap_eV": 6.69, "spin_orbit_coupling_included": false, "bare_ionisation_energy_eV": 6.3, "bare_electron_affinity_eV": -0.39}, "film": {"formula": "Ag2SiS3", "space_group": "P2_1/c", "lattice_lengths_A": [6.587, 6.612, 13.043], "face": "(001)", "cells_in_the_ending": 1, "outer_planes_before_relaxing": "Ag, S₂ at 1.2 Å, Ag at 1.7 Å, Si₂S at 2.8 Å", "hse06_gap_eV": 2.51, "spin_orbit_coupling_included": true, "bare_ionisation_energy_eV": 6.13, "bare_electron_affinity_eV": 3.62}, "fit": "1 cell of Ag₂SiS₃(001) on 5 of MgO(100), with [010] along [01-3], in 43.8 Å² and 138 atoms; the film is strained by +0.4% and +0.1% in the plane and −0.3% along its normal", "values": {"valence_offset_eV": 0.72, "conduction_offset_eV": -3.47, "work_of_separation_J_per_m2": 0.47, "shortest_distance_across_A": 2.41, "interface_dipole_eV": 0.55, "alignment": "straddling (type I), with the lower conduction edge in Ag₂SiS₃ and the higher valence edge in Ag₂SiS₃"}, "standard_errors": {}, "definitions": {"valence_offset_eV": "The film's valence edge less the substrate's.", "conduction_offset_eV": "The film's conduction edge less the substrate's.", "work_of_separation_J_per_m2": "The energy to part the interface into two relaxed slabs, with the film still strained.", "shortest_distance_across_A": "The shortest distance between an atom of the substrate and one of the film.", "interface_dipole_eV": "How far joining raises the film's levels against the substrate's, from where a common vacuum level puts them."}, "search": ["the learned potential PET-MAD, with D3's dispersion, relaxed 32 placings of 2 pairs of endings, and has a work of separation of 0.61 J/m² for this one", "MgO ends, before relaxing and in one cell of its face, in MgO, MgO at 2.1 Å", "Ag₂SiS₃ ends, before relaxing and in one cell of its face, in Ag, S₂ at 1.2 Å, Ag at 1.7 Å, Si₂S at 2.8 Å"], "other_endings": ["in the same DFT with Ag₂SiS₃ ending in Ag, S₂ at 1.1 Å, Ag at 1.6 Å, Si₂S at 2.8 Å, which ranks 0.00 J/m² behind: valence offset +0.71 eV, conduction offset −3.47 eV, dipole +0.55 eV and work of separation 0.47 J/m²", "another pair of endings ties with the first, in this ranking or in the potential's alone, so its values could have come first"], "bonding": "shortest distance across 2.41 Å (Ag–O, the film's atom first); contacts within 1.17 times their covalent radii and 0.7 Å of both atoms' shortest: Ag–O 2.3 per nm² at 2.41 Å", "structure": {"cell_A": [[2.959, 5.918, 0.0], [-5.918, 2.959, 0.0], [0.0, 0.0, 53.76]], "symbols": "Mg O Mg O Mg O Mg O Mg O Mg O Mg O Mg O Mg O Mg O Mg O Mg O Mg O Mg O Mg O Mg O Mg O Mg O Mg O Mg O Mg O Mg O Mg O Mg O Mg O Mg O Mg O Mg O Mg O Mg O Mg O Mg O Mg O Mg O Mg O Mg O Mg O Mg O Mg O Mg O Mg O Mg O Mg O Mg O Mg O Ag S S Ag S Si Si S Ag S S Ag Ag S S Ag S Si Si S Ag S S Ag Ag S S Ag S Si Si S Ag S S Ag Ag S S Ag S Si Si S Ag S S Ag", "substrate_atoms": 90, "positions_from_the_learned_potential_A": [[-2.96, 2.96, 6.56], [-1.48, 4.44, 6.54], [-1.48, 4.44, 8.65], [-2.96, 2.96, 8.67], [-0.0, 5.92, 10.74], [-1.48, 4.44, 10.76], [-1.48, 4.44, 12.84], [-2.96, 5.92, 12.84], [-2.96, 2.96, 14.93], [-1.48, 4.44, 14.93], [-1.48, 4.44, 17.03], [-0.0, 2.96, 17.03], [-2.96, 2.96, 19.14], [-1.48, 4.44, 19.1], [-1.48, 4.43, 21.24], [-2.96, 2.96, 21.2], [-2.95, 2.93, 23.38], [-1.49, 4.45, 23.32], [-2.96, 5.92, 6.56], [-1.48, 7.4, 6.54], [-1.48, 7.4, 8.65], [-2.96, 5.92, 8.67], [-2.96, 2.96, 10.74], [-1.48, 7.4, 10.76], [-1.48, 7.4, 12.84], [-2.96, 8.88, 12.84], [-2.96, 5.92, 14.93], [-1.48, 7.4, 14.93], [-1.48, 7.4, 17.03], [-0.0, 5.92, 17.03], [-2.96, 5.92, 19.13], [-1.48, 7.4, 19.1], [-1.47, 7.4, 21.22], [-2.96, 5.91, 21.19], [-2.95, 5.93, 23.28], [-1.49, 7.39, 23.26], [2.96, 5.92, 6.56], [-4.44, 4.44, 6.54], [-4.44, 4.44, 8.65], [2.96, 5.92, 8.67], [-2.96, 5.92, 10.74], [-4.44, 4.44, 10.76], [-4.44, 4.44, 12.84], [0.0, 2.96, 12.84], [0.0, 0.0, 14.93], [-4.44, 4.44, 14.93], [-4.44, 4.44, 17.03], [-2.96, 2.96, 17.03], [0.0, 0.0, 19.13], [-4.44, 4.44, 19.1], [-4.44, 4.44, 21.23], [0.0, 0.01, 21.19], [2.95, 5.91, 23.29], [-4.43, 4.44, 23.33], [-0.0, 2.96, 6.56], [1.48, 4.44, 6.54], [1.48, 4.44, 8.65], [-0.0, 2.96, 8.67], [2.96, 5.92, 10.74], [1.48, 4.44, 10.76], [1.48, 4.44, 12.84], [0.0, 5.92, 12.84], [0.0, 2.96, 14.93], [1.48, 4.44, 14.93], [1.48, 4.44, 17.03], [-2.96, 5.92, 17.03], [-0.0, 2.96, 19.14], [1.48, 4.44, 19.1], [1.47, 4.44, 21.22], [0.0, 2.96, 21.2], [-0.01, 2.99, 23.38], [1.5, 4.45, 23.26], [-0.0, 5.92, 6.56], [-1.48, 1.48, 6.54], [-1.48, 1.48, 8.65], [-0.0, 5.92, 8.67], [-0.0, 2.96, 10.74], [-1.48, 1.48, 10.76], [-1.48, 1.48, 12.84], [-2.96, 2.96, 12.84], [0.0, 5.92, 14.93], [-1.48, 1.48, 14.93], [-1.48, 1.48, 17.03], [2.96, 5.92, 17.03], [0.0, 5.92, 19.13], [-1.48, 1.48, 19.1], [-1.48, 1.49, 21.24], [0.0, 5.92, 21.19], [-0.0, 5.92, 23.33], [-1.47, 1.47, 23.32], [-0.82, 6.34, 47.22], [-1.55, 1.25, 47.15], [-3.01, 5.34, 47.0], [-1.39, 3.57, 46.21], [-2.1, 8.36, 45.44], [1.82, 6.25, 45.31], [-3.17, 6.46, 45.24], [0.77, 4.36, 45.0], [-3.21, 3.09, 43.86], [-1.29, 1.49, 43.56], [-2.6, 5.49, 43.47], [0.91, 2.09, 42.38], [-0.47, 6.48, 42.35], [-4.52, 2.74, 41.26], [0.39, 4.36, 41.2], [-3.12, 6.74, 40.73], [-1.49, 1.77, 39.76], [-3.37, 2.85, 39.5], [-0.61, 3.75, 39.47], [-2.49, 4.82, 39.21], [2.11, 5.77, 38.25], [-4.36, 2.23, 37.77], [0.54, 3.85, 37.72], [-0.54, 6.02, 36.63], [-4.89, 4.5, 36.6], [-1.36, 1.11, 35.51], [-2.67, 5.08, 35.45], [-0.76, 3.5, 34.98], [-1.73, 8.12, 34.01], [2.22, 6.04, 33.76], [-2.8, 6.25, 33.72], [1.15, 4.17, 33.46], [-2.77, 2.87, 32.5], [-0.86, 1.29, 32.03], [-2.18, 5.27, 31.97], [-4.57, 4.83, 30.88], [-0.04, 6.27, 30.85], [-4.1, 2.53, 29.69], [0.85, 4.17, 29.64], [-2.65, 6.46, 29.38], [-1.04, 1.57, 28.22], [-2.91, 2.64, 27.98], [-0.19, 3.55, 27.95], [-2.05, 4.63, 27.74], [2.64, 5.3, 26.97], [-3.84, 2.07, 26.17], [0.81, 3.79, 26.11], [-4.43, 4.43, 25.86]], "relaxed_positions_A": [[-2.96, 2.96, 6.56], [-1.48, 4.44, 6.54], [-1.48, 4.44, 8.65], [-2.96, 2.96, 8.67], [-0.0, 5.92, 10.74], [-1.48, 4.44, 10.76], [-1.48, 4.44, 12.84], [-2.96, 5.92, 12.84], [-2.96, 2.96, 14.93], [-1.48, 4.44, 14.93], [-1.48, 4.44, 17.03], [0.0, 2.96, 17.03], [-2.96, 2.96, 19.13], [-1.48, 4.44, 19.13], [-1.48, 4.44, 21.24], [-2.96, 2.96, 21.23], [-2.94, 2.93, 23.35], [-1.49, 4.45, 23.34], [-2.96, 5.92, 6.56], [-1.48, 7.4, 6.54], [-1.48, 7.4, 8.65], [-2.96, 5.92, 8.67], [-2.96, 2.96, 10.74], [-1.48, 7.4, 10.76], [-1.48, 7.4, 12.84], [-2.96, 8.88, 12.84], [-2.96, 5.92, 14.93], [-1.48, 7.4, 14.93], [-1.48, 7.4, 17.03], [0.0, 5.92, 17.03], [-2.96, 5.92, 19.13], [-1.48, 7.4, 19.13], [-1.47, 7.4, 21.23], [-2.96, 5.91, 21.22], [-2.94, 5.94, 23.3], [-1.48, 7.4, 23.31], [2.96, 5.92, 6.56], [-4.44, 4.44, 6.54], [-4.44, 4.44, 8.65], [2.96, 5.92, 8.67], [-2.96, 5.92, 10.74], [-4.44, 4.44, 10.76], [-4.44, 4.44, 12.84], [0.0, 2.96, 12.84], [0.0, 0.0, 14.93], [-4.44, 4.44, 14.93], [-4.44, 4.44, 17.03], [-2.96, 2.96, 17.03], [0.0, 0.0, 19.13], [-4.44, 4.44, 19.12], [-4.44, 4.44, 21.23], [0.01, 0.01, 21.22], [2.94, 5.9, 23.29], [-4.43, 4.44, 23.4], [-0.0, 2.96, 6.56], [1.48, 4.44, 6.54], [1.48, 4.44, 8.65], [-0.0, 2.96, 8.67], [2.96, 5.92, 10.74], [1.48, 4.44, 10.76], [1.48, 4.44, 12.84], [0.0, 5.92, 12.84], [0.0, 2.96, 14.93], [1.48, 4.44, 14.93], [1.48, 4.44, 17.03], [-2.96, 5.92, 17.03], [0.0, 2.96, 19.13], [1.48, 4.44, 19.13], [1.48, 4.44, 21.23], [0.0, 2.95, 21.24], [-0.01, 2.99, 23.36], [1.49, 4.44, 23.31], [-0.0, 5.92, 6.56], [-1.48, 1.48, 6.54], [-1.48, 1.48, 8.65], [-0.0, 5.92, 8.67], [-0.0, 2.96, 10.74], [-1.48, 1.48, 10.76], [-1.48, 1.48, 12.84], [-2.96, 2.96, 12.84], [0.0, 5.92, 14.93], [-1.48, 1.48, 14.93], [-1.48, 1.48, 17.03], [2.96, 5.92, 17.03], [0.0, 5.92, 19.13], [-1.48, 1.48, 19.13], [-1.48, 1.48, 21.24], [0.0, 5.92, 21.22], [0.0, 5.92, 23.34], [-1.46, 1.47, 23.35], [-0.85, 6.34, 47.28], [-1.58, 1.24, 47.21], [-3.04, 5.34, 47.07], [-1.42, 3.57, 46.28], [-2.13, 8.36, 45.51], [1.79, 6.24, 45.37], [-3.2, 6.46, 45.3], [0.74, 4.36, 45.07], [-3.24, 3.09, 43.92], [-1.32, 1.49, 43.63], [-2.63, 5.49, 43.53], [0.89, 2.08, 42.44], [-0.5, 6.48, 42.41], [-4.54, 2.74, 41.32], [0.36, 4.36, 41.27], [-3.15, 6.74, 40.79], [-1.51, 1.77, 39.83], [-3.4, 2.85, 39.57], [-0.63, 3.74, 39.54], [-2.52, 4.82, 39.28], [2.08, 5.76, 38.32], [-4.39, 2.23, 37.84], [0.51, 3.85, 37.78], [-0.57, 6.02, 36.69], [-4.92, 4.5, 36.67], [-1.39, 1.11, 35.58], [-2.7, 5.08, 35.52], [-0.79, 3.5, 35.04], [-1.76, 8.12, 34.08], [2.19, 6.04, 33.83], [-2.82, 6.24, 33.78], [1.12, 4.16, 33.53], [-2.8, 2.87, 32.57], [-0.89, 1.29, 32.09], [-2.21, 5.26, 32.03], [-4.59, 4.82, 30.95], [-0.06, 6.26, 30.91], [-4.12, 2.52, 29.82], [0.8, 4.14, 29.77], [-2.71, 6.5, 29.37], [-1.08, 1.57, 28.31], [-2.97, 2.64, 28.07], [-0.2, 3.55, 28.02], [-2.09, 4.62, 27.81], [2.58, 5.39, 26.97], [-3.9, 2.02, 26.3], [0.83, 3.76, 26.21], [-4.45, 4.39, 25.81]], "largest_force_eV_per_A": 0.077}, "run_times": ["structure search with the learned potential PET-MAD and D3 (138 atoms): 152 s on 16 vCPUs (AMD EPYC).", "r²SCAN+rVV10 potentials and edges of a bulk crystal in our DFT code, 2 runs (2 to 24 atoms): 6 to 13 s each on 16 vCPUs (AMD EPYC, Intel Xeon).", "HSE06 band edges of a bulk crystal in our DFT code (2 atoms): 4 s on 16 vCPUs (AMD EPYC).", "HSE06 band edges of a bulk crystal in our DFT code (24 atoms): 30 s on 60 vCPUs (AMD EPYC).", "r²SCAN+rVV10 relaxation of a slab in our DFT code, 5 runs (48 to 138 atoms): 50 to 844 s each on 16 vCPUs (AMD EPYC).", "r²SCAN+rVV10 single point of a slab in our DFT code, 5 runs (48 to 138 atoms): 35 to 292 s each on 16 vCPUs (AMD EPYC, Intel Xeon)."]}